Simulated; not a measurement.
{"reaction": "Pt(CH2CHCH2)2 + Zn(C2H5)2 → Pt(CH2CHCH2)(C2H5) + Zn(CH2CHCH2)(C2H5)", "what": "Exchange of ligands in the gas: CH2CHCH2 on Pt changes places with C2H5 on the Zn of Zn(C2H5)2.", "abbreviations": {"CH2CHCH2": "allyl"}, "about": "One reaction of two uncharged molecules in the gas. The first is a precursor for atomic layer or chemical vapour deposition, a fragment of one or the product of its earlier exchanges, and the other a co-reactant, etchant, by-product or radical that it may meet. Such reactions run where doses overlap, and are only analogues of those on a surface. The reaction was listed by rule, so the same pair may react faster in another way, and its molecules may never have been made. Each is taken as a monomer, though some, such as BH3 and many of Al's, dimerise. Formulas show which atoms are joined, and no multiple bonds.", "method": {"program": "PySCF 2.15.1, in Gaussian basis sets with density fitting. Elements beyond Kr have scalar-relativistic core potentials, and lighter ones no relativity.", "search": "The learned potential OrbMol-v2 searched each molecule's shapes, conformers and spins. It sought the path from random guesses with the bonds half made, and by drawing the free molecules together, and followed each saddle down on both sides. Isomers of one complex are taken to interconvert freely.", "structures": "The lowest few forms of each molecule and the lowest path's saddles were relaxed in ωB97X-D3(BJ), in def2-TZVP with def2-SVP on C and H. So were that path's intermediates, and the reactants' complex and the deepest one where the potential binds them by over 34 kJ/mol, in one whole spin. That functional also gave the harmonic vibrations (by finite differences), the dipoles, the Mayer bond orders and the Hirshfeld charges, whose free atoms are spherical, spin-restricted Hartree–Fock ones.", "energies": "Single points on those structures in def2-TZVPD, with no counterpoise correction. ωB97M-V is the main method, and each molecule has the spin that is lowest in it. Open shells are unrestricted, and so is a singlet saddle, pair's complex or molecule with a partly filled d shell, where ωB97X-D3(BJ) finds that lower. Those states were tested for stability only in that functional, from which the others start. The d⁰ molecules of Cr, Ru and Os were tested too, unless a doubt says otherwise, but are taken as open shells only where all four functionals prefer that by 8 kJ/mol or more, since exact exchange favours it. Other singlet molecules are restricted and untested. r²SCAN has no exact exchange, and usually puts barriers too low. Spin–orbit coupling is left out, but for the levels of free O, OH and halogen atoms, which are from separate first-order PBE0 runs in our DFT code.", "CCSD(T)": "On restricted Hartree–Fock orbitals with a frozen core, in def2-TZVPP, plus MP2's change on going to def2-QZVPP. It isn't extrapolated to a complete basis. Transition metals' outer s and p shells, and the d shells of Ga to Br and In to I, are correlated in these valence bases with no counterpoise correction, which overbinds their saddles and complexes (by up to 26 kJ/mol, or 39%, in a few tests in MP2).", "thermal_terms": "Ideal gases at 1 bar, of rigid rotors with unscaled harmonic vibrations, each in one conformer. The entropy of modes under about 100 cm⁻¹ is damped by Grimme's formula. All the methods share these terms.", "rates": "Transition-state theory from the free reactants over each saddle, with Eckart's tunnelling. That is in series with their meeting, as hard spheres 5 Å across, and with the products' parting, by detailed balance with such a meeting (or for a single product, with its falling apart at kT/h). They're forward rates, in the limit of high pressure, with any complex in a steady state. An error of 10 kJ/mol changes one eightfold at 300 °C. The shared entropies' error can be tenfold too, and isn't in the spread."}, "known_errors": ["Against measurements on small molecules, ωB97M-V missed three of our five marks. Its reaction enthalpies are off by 7 kJ/mol on average (8%) in 27 cases with no transition metal, which passed, and by 20 (24%) in 14 with one, which missed. Its 16 rates of abstraction are off threefold on average, which passed. Its 12 other rates are off twentyfold, and their changes between like cases by 106%, which missed. The worst are its only two of transition metals: Ti(NMe2)4 with NH3 is ten million times too slow, for no known reason, and Fe(CO)4 with H2, which changes spin, 20,000 times too fast. Its 20 activation energies are off by 7 kJ/mol (42%), which missed. In that order CCSD(T), which lacks that Ti case, is off by 6%, 16%, elevenfold, eightfold and 21%. Four more cases have no calculated rate. Nearly all the rates are of silanes and germanes, and none is of Mo, W, Ru, Rh or Ir, nor of an exchange between centres, a silylation, an addition to an oxo or a transfer of O.", "In 47 random cases with a rate, most of them small, a separate search from other random starts gave one over ten times higher in 1 (2%), by 300,000 times, and over ten times lower in 2.", "DFT refines only the potential's lowest saddle for a stage, unless that fails. "], "molecules": {"Pt(CH2CHCH2)2": {"spin": "singlet", "reacting_bonds": ["Pt–C 2.11 Å, order 0.43; summed over that group's 3 donor atoms, 1.77"], "charges_e": ["Pt +0.27"], "dipole_D": 0.32, "symmetry_number": 2}, "Zn(C2H5)2": {"spin": "singlet", "reacting_bonds": ["Zn–C 1.96 Å, order 0.97"], "charges_e": ["Zn +0.48"], "dipole_D": 0.13, "symmetry_number": 2}, "Pt(CH2CHCH2)(C2H5)": {"spin": "singlet", "reacting_bonds": ["Pt–C 2.04 Å, order 0.84"], "charges_e": ["Pt +0.22"], "dipole_D": 1.14, "symmetry_number": 1}, "Zn(CH2CHCH2)(C2H5)": {"spin": "singlet", "reacting_bonds": ["Zn–C 1.96 Å, order 0.91; summed over that group's 3 donor atoms, 1.02"], "charges_e": ["Zn +0.49"], "dipole_D": 0.84, "symmetry_number": 1}}, "reaction_enthalpy_at_298_K_kJ_mol": {"ωB97M-V": 94.6, "PW6B95-D3(BJ)": 92.7, "PBE0-D3(BJ)": 94.3, "r²SCAN-D4": 94.7, "CCSD(T)": 95.1, "range": "2.4 kJ/mol, 3% of their mean size", "signs": "agree"}, "of_which_zero_point_kJ_mol": -5.3, "reaction_entropy_at_298_K_J_mol_K": 25.3, "ωB97M-V_reaction_free_energy_at_1_bar_kJ_mol": {"100 °C": 85.4, "200 °C": 83.1, "300 °C": 80.8, "400 °C": 78.6}, "paths": [{"whole_spin": "singlet", "tries": 272, "path": "The lowest found. A lower one may exist.", "stages": [{"saddle_between": "the reactants' complex and the products' complex, by descents in DFT", "imaginary_mode_cm-1": "92i", "enthalpy_over_the_free_reactants_at_298_K_kJ_mol": {"ωB97M-V": 35.9, "PW6B95-D3(BJ)": 35.8, "PBE0-D3(BJ)": 32.0, "r²SCAN-D4": 26.7, "range": "9.2 kJ/mol, 28% of their mean size", "signs": "agree"}, "of_which_zero_point_kJ_mol": 1.2, "entropy_at_298_K_J_mol_K": -182.5, "parting": ["Pt–C 2.16 Å, order 0.68; summed over that group's 3 donor atoms, 1.42", "Zn–C 2.12 Å, order 0.67"], "forming": ["Pt–C 2.46 Å, order 0.25", "Zn–C 2.63 Å, order 0.25"], "other_bonds_between_the_two": ["Pt–Zn 2.47 Å, order 0.18", "C–Zn 2.84 Å, order 0.13"], "charge_on_the_first_reactants_atoms_e": 0.07, "structure_Å": "Pt 0.00 0.00 0.00; C 1.14 0.44 -1.74; H 1.35 1.52 -1.77; H 1.99 -0.21 -1.98; C -0.18 -0.01 -2.06; H -0.37 -0.98 -2.54; C -1.25 0.82 -1.55; H -1.14 1.91 -1.62; H -2.27 0.47 -1.69; C 0.15 1.05 2.18; H -0.37 0.39 2.89; H 0.01 2.12 2.32; C 1.35 0.59 1.60; H 2.07 1.33 1.23; C 1.56 -0.79 1.27; H 1.13 -1.56 1.93; H 2.52 -1.06 0.82; Zn -2.16 0.40 1.11; C -3.65 1.53 1.71; H -3.96 1.23 2.73; H -4.53 1.34 1.07; C -3.31 3.03 1.69; H -3.01 3.37 0.68; H -2.46 3.27 2.36; H -4.16 3.67 2.01; C -1.63 -1.64 0.84; H -0.94 -2.25 0.25; H -2.61 -1.81 0.34; C -1.68 -2.17 2.28; H -2.46 -1.68 2.89; H -1.89 -3.26 2.32; H -0.72 -2.01 2.81"}], "lowest_complexes_found": [{"what": "the reactants' complex", "enthalpy_over_the_free_reactants_at_298_K_kJ_mol": {"ωB97M-V": -32.0, "PW6B95-D3(BJ)": -35.3, "PBE0-D3(BJ)": -33.8, "r²SCAN-D4": -39.5, "range": "7.5 kJ/mol, 21% of their mean size", "signs": "agree"}, "entropy_at_298_K_J_mol_K": -172.5, "parting": ["Pt–C 2.13 Å, order 0.43; summed over that group's 3 donor atoms, 1.80", "Zn–C 1.97 Å, order 0.96"], "forming": ["Pt–C 3.53 Å, order 0.00", "Zn–C 3.19 Å, order 0.03"], "other_bonds_between_the_two": ["Pt–Zn 2.78 Å, order 0.18"], "charge_on_the_first_reactants_atoms_e": 0.15}]}], "rates": {"°C": [100, 200, 300, 400], "log10_rate_constant_cm3_per_molecule_and_s": {"ωB97M-V": [-21.7, -19.9, -19.1, -18.5], "PW6B95-D3(BJ)": [-21.5, -19.9, -19.1, -18.5], "PBE0-D3(BJ)": [-21.6, -19.5, -18.8, -18.2], "r²SCAN-D4": [-21.6, -19.1, -18.3, -17.8], "range": [0.2, 0.8, 0.8, 0.7]}, "ωB97M-V_log10_chance_per_collision": [-12.1, -10.4, -9.6, -9.1], "ωB97M-V_limited_at_300_°C_by": "a saddle", "ωB97M-V_tunnelling_factor_at_the_highest_saddle": [1.0, 1.0, 1.0, 1.0]}, "run_times": ["search over shapes, conformers and spins, with the learned potential OrbMol-v2, 4 runs (15 to 17 atoms): 30 to 99 s each on 4 vCPUs (AMD EPYC, Intel Xeon).", "ωB97X-D3(BJ) relaxations and vibrations, and single points in four functionals, in PySCF, 4 runs (15 to 17 atoms): 303 to 759 s each on 8 vCPUs (AMD EPYC).", "search for a reaction's path, with the learned potential OrbMol-v2, 2 runs (32 atoms): 1,705 to 2,983 s each on 16 vCPUs (AMD EPYC, Intel Xeon).", "ωB97X-D3(BJ) saddle search and vibrations, and single points in four functionals, in PySCF (32 atoms): 7,060 s on 16 vCPUs (AMD EPYC).", "ωB97X-D3(BJ) relaxation of a complex, its vibrations, and single points in four functionals, in PySCF (32 atoms): 3,950 s on 16 vCPUs (AMD EPYC).", "CCSD(T) in a triple-zeta basis, and MP2 in that and a quadruple-zeta one, in PySCF (17 atoms): 2,247 s on 32 vCPUs (Intel Xeon).", "CCSD(T) in a triple-zeta basis, and MP2 in that and a quadruple-zeta one, in PySCF, 3 runs (15 to 16 atoms): 1,568 to 1,800 s each on 16 vCPUs (AMD EPYC)."]}